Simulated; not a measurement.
{"material": "Pmn2₁ WTe₂(001) on P4₃2₁2 Y₂Ge₂O₇(100)", "family": "metals on semiconductors and insulators", "design": {"substrate": "Y2Ge2O7", "film": "WTe2", "fit": 1}, "method": "One abrupt interface between two stoichiometric slabs in vacuum, at 0 K, with the film strained to the substrate. Indices are on the axes of each space group's standard setting. Each crystal was relaxed beforehand in r²SCAN+rVV10 in VASP. The learned potential PET-MAD ranked its faces and endings, and with D3 chose the arrangement, and but for magnetic metals and some other magnets set the film's thinning and inner displacements and each slab's far face, which DFT holds as they are. r²SCAN+rVV10 in our DFT code (PAW, 480 eV, dipole correction) relaxed up to 6 Å on each side of the interface, and the same atoms of each slab alone, for up to three pairs of endings. The values are those of the pair with the highest work of separation less the cost of its two cuts, which is the potential's less what the bare slabs gain in DFT. Band edges are those of the unstrained bulk crystals in HSE06, plus any spin–orbit shift from r²SCAN in VASP, lined up by the atoms' potentials in each slab's middle, and followed to the interface along any field there.", "check_against_measurements": {"summary": "The barriers were compared with published measurements on 249 pairs, whatever face was measured and with a pair's two barriers related by its measured gap, and were 0.45 eV off for electrons and 0.53 for holes (root mean square), with the largest misses on wide gaps. Their differences between two substrates under one metal beat predicting none, though for electrons only narrowly without the gaps of over 5 eV, but those between two metals on one substrate didn't: they were 0.44 eV off against 0.38, though 70% of those measured at 0.2 eV or more had the right sign. The works were compared with those of 62 pairs, mostly from liquid drops on ceramics or glass and then raised by 28% (the median by which the solid metals' calculated surface energies exceed their liquids' measured surface tensions), and were 0.76 J/m² too high on average, most of all on nitrides, SiC and diamond, and their differences were worse than predicting none (1.04 against 0.54 J/m²). The dipole is unchecked. Where two metals' barriers were calculated to differ by 0.65 eV or more, the measured difference was typically a third of that, so a ranking of metals is the calculation's, and may not hold in real contacts. The 25 electron barriers that were calculated at 0.6 eV or less, with 1.5 eV or more for holes, were 0.5 eV too low on average. About a fifth of the library was added after this comparison: most of its magnets, ordered alloys and semimetals, every crystal of over 24 atoms, and those with Pr, Nd or a noble gas. Eleven electron barriers with those metals, seven of them Cr's, were then 0.77 eV off, or 0.43 without Cr on BN, which was 2.2 eV too low. Three more were stopped unfinished.", "properties": {"electron barrier": {"bar": "missed, with an error in a change of substrate of 0.63 eV, against a bar of 0.40 and 1.31 for predicting no change", "least_change_taken_as_resolved": "0.65 eV"}, "hole barrier": {"bar": "missed, with an error in a change of substrate of 0.80 eV, against a bar of 0.40 and 1.71 for predicting no change", "least_change_taken_as_resolved": "0.8 eV"}}, "failed": {"a barrier's change between two metals on one substrate": "an error of 0.44 eV, against a bar of 0.40 and 0.38 for predicting no change", "work of separation": "an error in a change of 1.04 J/m², against a bar of 0.45 and 0.54 for predicting no change"}}, "known_limit": "Against measurements of liquid metals on crystals with a gap, this method's works of separation did worse than predicting no change. They are those of ideal, clean faces, and can be many times the measured ones, above all on diamond, SiC and nitrides.", "warnings": ["Only those faces of Y₂Ge₂O₇ that have small cells were tried, so it may have one of lower energy.", "Nothing tests how far the two crystals would react in time, or whether this interface could be grown. Other faces, endings or oxygen contents can give very different values."], "caution": "Some of these results are doubtful; see the notes after them.", "substrate": {"formula": "Y2Ge2O7", "space_group": "P4_32_12", "lattice_lengths_A": [6.799, 6.799, 12.379], "face": "(100)", "cells_in_the_ending": 1, "outer_planes_before_relaxing": "O₂, O at 1.0 Å, Y₂GeO at 1.3 Å, GeO₂ at 1.8 Å (the cut goes through a plane of Y₂GeO₄, and leaves it partly filled, with O₂)", "on_the_relaxed_bare_face": "each element's outermost atom lies at a depth of 0.0 Å for O, 0.8 Å for Ge and 0.9 Å for Y", "hse06_gap_eV": 5.83, "r2scan_rvv10_gap_without_spin_orbit_coupling_eV": 4.65, "spin_orbit_coupling_included": true, "bare_ionisation_energy_eV": 9.44, "bare_electron_affinity_eV": 3.6}, "film": {"formula": "WTe2", "space_group": "Pmn2_1", "lattice_lengths_A": [3.497, 6.279, 14.387], "face": "(001)", "cells_in_the_ending": 1, "outer_planes_before_relaxing": "Te, Te at 0.6 Å, W₂ at 2.1 Å", "on_the_relaxed_bare_face": "each element's outermost atom lies at a depth of 0.0 Å for Te and 2.0 Å for W", "note": "The lattice lengths are the unstrained crystal's, and the bare levels the strained film's.", "bare_work_function_eV": 4.47}, "fit": "4 cells of WTe₂(001) on 1 of Y₂Ge₂O₇(100), with [100] along [010], in 84.2 Å² and 180 atoms; the film is strained by −1.4% and −2.8% in the plane and +2.9% along its normal", "values": {"electron_barrier_eV": 1.39, "hole_barrier_eV": 4.44, "work_of_separation_J_per_m2": 0.36, "shortest_distance_across_A": 2.95, "interface_dipole_eV": -0.53}, "standard_errors": {}, "definitions": {"electron_barrier_eV": "The substrate's conduction edge less the Fermi level.", "hole_barrier_eV": "The Fermi level less the substrate's valence edge.", "work_of_separation_J_per_m2": "The energy to part the interface into two relaxed slabs, with the film still strained.", "shortest_distance_across_A": "The shortest distance between an atom of the substrate and one of the film.", "interface_dipole_eV": "How far joining raises the film's levels against the substrate's, from where a common vacuum level puts them."}, "search": ["the learned potential PET-MAD, with D3's dispersion, relaxed 32 placings, and has a work of separation of 0.40 J/m² for this one", "Y₂Ge₂O₇ ends, before relaxing and in one cell of its face, in O₂, O at 1.0 Å, Y₂GeO at 1.3 Å, GeO₂ at 1.8 Å (the cut goes through a plane of Y₂GeO₄, and leaves it partly filled, with O₂)", "WTe₂ ends, before relaxing and in one cell of its face, in Te, Te at 0.6 Å, W₂ at 2.1 Å"], "other_endings": [], "bonding": "shortest distance across 2.95 Å (Te–O, the film's atom first); contacts within 1.17 times their covalent radii and 0.7 Å of both atoms' shortest: Te–Y 2.4 per nm² at 3.40–3.69 Å", "structure": {"cell_A": [[6.799, 0.0, 0.0], [0.0, 12.379, 0.0], [0.0, 0.0, 48.0]], "symbols": "O O O Ge Y O Y Ge O O O O O O Ge Y O Y Ge O O O O O O Ge Y O Y Ge O O O O O O Ge Y O Y Ge O O O O O O Ge Y O Y Ge O O O O O O Ge Y O Y Ge O O O O O O Ge Y O Y Ge O O O O O O Ge Y O Y Ge O O O O O O Ge Y O Y Ge O O O O O O Ge Y O Y Ge O O O O O O Ge Y O Y Ge O O O O O O Ge Y O Y Ge O O O Te Te W W Te Te Te Te W W Te Te Te Te W W Te Te Te Te W W Te Te Te Te W W Te Te Te Te W W Te Te Te Te W W Te Te Te Te W W Te Te", "substrate_atoms": 132, "positions_from_the_learned_potential_A": [[4.09, 4.24, 6.59], [2.82, 0.35, 6.78], [1.65, 2.84, 7.83], [2.63, 4.26, 7.54], [5.72, 5.0, 7.81], [1.22, 5.36, 7.28], [1.79, 6.93, 8.74], [2.46, 1.24, 8.12], [3.62, 7.75, 8.23], [6.21, 6.94, 8.67], [2.72, 10.57, 8.74], [3.44, 5.03, 8.99], [1.2, 0.71, 9.39], [3.7, 1.74, 9.33], [4.83, 7.75, 9.44], [5.86, 1.57, 9.78], [5.51, 11.83, 9.53], [0.82, 10.84, 9.79], [4.06, 10.84, 9.77], [6.21, 4.0, 9.79], [1.14, 8.63, 10.09], [5.12, 9.38, 10.06], [1.32, 6.15, 10.9], [4.41, 6.82, 10.92], [3.15, 11.5, 11.18], [0.57, 4.5, 11.12], [4.11, 4.57, 11.13], [2.06, 3.62, 11.24], [2.44, 1.35, 11.32], [1.04, 7.81, 11.59], [0.23, 1.57, 11.71], [4.52, 2.22, 11.78], [0.52, 10.81, 11.98], [6.2, 4.62, 12.37], [2.3, 8.4, 12.65], [6.59, 7.75, 12.75], [5.76, 1.62, 12.9], [4.4, 7.61, 13.07], [4.65, 9.84, 13.19], [2.55, 10.7, 13.22], [6.12, 10.76, 13.26], [3.83, 5.31, 13.32], [2.43, 0.55, 13.47], [5.46, 0.0, 13.57], [2.06, 3.09, 14.28], [5.83, 2.54, 14.37], [0.43, 10.16, 14.52], [2.72, 4.71, 14.58], [5.95, 4.77, 14.62], [1.25, 5.64, 14.65], [1.0, 7.87, 14.78], [2.36, 1.48, 14.94], [3.19, 7.72, 15.1], [5.7, 7.07, 15.19], [2.87, 10.85, 15.41], [3.93, 4.66, 15.84], [1.1, 0.88, 16.05], [3.61, 1.53, 16.15], [4.44, 7.67, 16.3], [5.8, 1.68, 16.47], [5.55, 11.83, 16.59], [0.85, 10.96, 16.62], [4.08, 10.9, 16.66], [6.37, 3.98, 16.72], [0.97, 8.73, 16.87], [4.74, 9.28, 16.97], [1.34, 6.19, 17.68], [4.37, 6.74, 17.77], [2.97, 11.5, 17.92], [0.68, 4.57, 17.98], [4.24, 4.51, 18.02], [2.15, 3.65, 18.05], [2.4, 1.42, 18.18], [1.04, 7.81, 18.34], [0.21, 1.56, 18.5], [4.5, 2.21, 18.59], [0.53, 10.82, 18.81], [6.27, 4.63, 19.24], [2.3, 8.4, 19.45], [6.59, 7.75, 19.55], [5.76, 1.62, 19.7], [4.4, 7.61, 19.87], [4.65, 9.84, 19.99], [2.55, 10.7, 20.02], [6.12, 10.76, 20.06], [3.83, 5.31, 20.12], [2.43, 0.55, 20.27], [5.46, 0.0, 20.37], [2.06, 3.09, 21.08], [5.83, 2.54, 21.17], [0.43, 10.16, 21.32], [2.72, 4.71, 21.38], [5.95, 4.77, 21.42], [1.25, 5.64, 21.45], [1.0, 7.87, 21.58], [2.36, 1.48, 21.74], [3.2, 7.74, 21.89], [5.71, 7.08, 22.03], [2.87, 10.89, 22.28], [3.91, 4.62, 22.64], [1.12, 0.9, 22.87], [3.6, 1.59, 22.95], [4.43, 7.7, 23.09], [5.81, 1.68, 23.3], [5.51, 11.83, 23.39], [0.81, 10.93, 23.44], [4.05, 10.91, 23.54], [6.37, 3.98, 23.62], [1.12, 8.7, 23.66], [4.71, 9.28, 23.86], [1.47, 6.15, 24.61], [4.33, 6.72, 24.54], [2.96, 11.55, 24.85], [0.54, 4.68, 24.99], [4.19, 4.48, 24.78], [2.01, 3.68, 25.17], [2.38, 1.48, 24.84], [1.26, 7.82, 25.16], [0.24, 1.38, 25.3], [4.5, 2.23, 25.35], [0.49, 10.67, 25.56], [5.98, 5.04, 26.02], [2.64, 8.4, 26.12], [6.78, 7.95, 26.28], [5.77, 1.6, 26.52], [4.78, 7.67, 26.46], [4.77, 9.78, 27.08], [2.51, 10.46, 26.82], [6.18, 10.85, 26.92], [5.17, 12.32, 26.84], [6.07, 2.5, 27.89], [0.72, 10.82, 28.05], [4.38, 9.78, 41.41], [2.68, 0.48, 40.81], [2.68, 10.42, 39.4], [4.37, 8.21, 39.2], [4.37, 11.96, 37.79], [2.67, 8.85, 37.19], [2.63, 0.21, 34.15], [4.32, 9.46, 33.47], [4.27, 11.94, 32.13], [2.65, 1.78, 31.91], [2.67, 10.42, 30.44], [4.33, 1.12, 29.91], [4.38, 3.59, 41.41], [2.68, 6.67, 40.81], [2.68, 4.23, 39.4], [4.37, 2.02, 39.2], [4.37, 5.77, 37.79], [2.67, 2.66, 37.19], [2.64, 6.37, 34.01], [4.34, 3.33, 33.49], [4.35, 5.72, 32.02], [2.62, 7.96, 31.81], [2.64, 4.18, 30.42], [4.35, 7.31, 29.85], [0.98, 9.78, 41.41], [6.08, 0.48, 40.81], [6.08, 10.42, 39.4], [0.97, 8.21, 39.2], [0.97, 11.96, 37.79], [6.07, 8.85, 37.19], [6.05, 0.16, 34.08], [0.96, 9.47, 33.47], [1.0, 11.93, 32.1], [6.04, 1.76, 31.89], [6.02, 10.44, 30.57], [0.95, 1.14, 29.9], [0.98, 3.59, 41.41], [6.08, 6.67, 40.81], [6.08, 4.23, 39.4], [0.97, 2.02, 39.2], [0.97, 5.77, 37.79], [6.07, 2.66, 37.19], [6.05, 6.37, 34.02], [0.93, 3.33, 33.48], [0.94, 5.73, 32.01], [6.07, 7.97, 31.83], [6.04, 4.18, 30.41], [0.94, 7.33, 29.8]], "relaxed_positions_A": [[4.09, 4.24, 6.59], [2.82, 0.35, 6.78], [1.65, 2.84, 7.83], [2.63, 4.26, 7.54], [5.72, 5.0, 7.81], [1.22, 5.36, 7.28], [1.79, 6.93, 8.74], [2.46, 1.24, 8.12], [3.62, 7.75, 8.23], [6.21, 6.94, 8.67], [2.72, 10.57, 8.74], [3.44, 5.03, 8.99], [1.2, 0.71, 9.39], [3.7, 1.74, 9.33], [4.83, 7.75, 9.44], [5.86, 1.57, 9.78], [5.51, 11.83, 9.53], [0.82, 10.84, 9.79], [4.06, 10.84, 9.77], [6.21, 4.0, 9.79], [1.14, 8.63, 10.09], [5.12, 9.38, 10.06], [1.32, 6.15, 10.9], [4.41, 6.82, 10.92], [3.15, 11.5, 11.18], [0.57, 4.5, 11.12], [4.11, 4.57, 11.13], [2.06, 3.62, 11.24], [2.44, 1.35, 11.32], [1.04, 7.81, 11.59], [0.23, 1.57, 11.71], [4.52, 2.22, 11.78], [0.52, 10.81, 11.98], [6.2, 4.62, 12.37], [2.3, 8.4, 12.65], [6.59, 7.75, 12.75], [5.76, 1.62, 12.9], [4.4, 7.61, 13.07], [4.65, 9.84, 13.19], [2.55, 10.7, 13.22], [6.12, 10.76, 13.26], [3.83, 5.31, 13.32], [2.43, 0.55, 13.47], [5.46, 0.0, 13.57], [2.06, 3.09, 14.28], [5.83, 2.54, 14.37], [0.43, 10.16, 14.52], [2.72, 4.71, 14.58], [5.95, 4.77, 14.62], [1.25, 5.64, 14.65], [1.0, 7.87, 14.78], [2.36, 1.48, 14.94], [3.19, 7.72, 15.1], [5.7, 7.07, 15.19], [2.87, 10.85, 15.41], [3.93, 4.66, 15.84], [1.1, 0.88, 16.05], [3.61, 1.53, 16.15], [4.44, 7.67, 16.3], [5.8, 1.68, 16.47], [5.55, 11.83, 16.59], [0.85, 10.96, 16.62], [4.08, 10.9, 16.66], [6.37, 3.98, 16.72], [0.97, 8.73, 16.87], [4.74, 9.28, 16.97], [1.34, 6.19, 17.68], [4.37, 6.74, 17.77], [2.97, 11.5, 17.92], [0.68, 4.57, 17.98], [4.24, 4.51, 18.02], [2.15, 3.65, 18.05], [2.4, 1.42, 18.18], [1.04, 7.81, 18.34], [0.21, 1.56, 18.5], [4.5, 2.21, 18.59], [0.53, 10.82, 18.81], [6.27, 4.63, 19.24], [2.3, 8.4, 19.45], [6.59, 7.75, 19.55], [5.76, 1.62, 19.7], [4.4, 7.61, 19.87], [4.65, 9.84, 19.99], [2.55, 10.7, 20.02], [6.12, 10.76, 20.06], [3.83, 5.31, 20.12], [2.43, 0.55, 20.27], [5.46, 0.0, 20.37], [2.06, 3.09, 21.08], [5.83, 2.54, 21.17], [0.43, 10.16, 21.32], [2.72, 4.71, 21.38], [5.95, 4.77, 21.42], [1.25, 5.64, 21.45], [1.0, 7.87, 21.58], [2.36, 1.48, 21.74], [3.2, 7.73, 21.87], [5.7, 7.08, 22.01], [2.87, 10.88, 22.25], [3.92, 4.62, 22.64], [1.11, 0.9, 22.85], [3.6, 1.59, 22.95], [4.42, 7.69, 23.09], [5.81, 1.68, 23.31], [5.51, 11.83, 23.36], [0.81, 10.94, 23.45], [4.05, 10.91, 23.52], [6.38, 3.97, 23.59], [1.12, 8.7, 23.64], [4.71, 9.28, 23.83], [1.47, 6.15, 24.57], [4.34, 6.71, 24.53], [2.95, 11.53, 24.82], [0.54, 4.67, 24.96], [4.2, 4.48, 24.78], [2.01, 3.67, 25.16], [2.38, 1.48, 24.85], [1.26, 7.82, 25.14], [0.24, 1.35, 25.27], [4.5, 2.23, 25.32], [0.48, 10.65, 25.54], [5.98, 5.01, 26.0], [2.64, 8.4, 26.09], [6.77, 7.94, 26.25], [5.77, 1.59, 26.5], [4.77, 7.65, 26.5], [4.76, 9.76, 27.06], [2.51, 10.45, 26.82], [6.17, 10.84, 26.92], [5.16, 12.31, 26.8], [6.08, 2.52, 27.85], [0.73, 10.84, 28.02], [4.33, 10.0, 41.42], [2.62, 0.7, 40.82], [2.62, 10.64, 39.41], [4.32, 8.43, 39.2], [4.32, 12.18, 37.8], [2.62, 9.07, 37.2], [2.59, 0.17, 34.13], [4.31, 9.49, 33.47], [4.3, 11.96, 32.14], [2.6, 1.77, 31.92], [2.63, 10.42, 30.5], [4.3, 1.16, 29.92], [4.33, 3.81, 41.42], [2.62, 6.89, 40.82], [2.62, 4.45, 39.41], [4.32, 2.24, 39.2], [4.32, 5.99, 37.8], [2.62, 2.88, 37.2], [2.61, 6.37, 34.05], [4.32, 3.33, 33.48], [4.31, 5.74, 32.05], [2.61, 7.96, 31.85], [2.61, 4.18, 30.46], [4.32, 7.32, 29.85], [0.93, 10.0, 41.42], [6.02, 0.7, 40.82], [6.02, 10.64, 39.41], [0.92, 8.43, 39.2], [0.92, 12.18, 37.8], [6.02, 9.07, 37.2], [6.02, 0.18, 34.12], [0.91, 9.49, 33.46], [0.91, 11.94, 32.09], [6.02, 1.78, 31.89], [5.98, 10.42, 30.53], [0.92, 1.16, 29.9], [0.93, 3.81, 41.42], [6.02, 6.89, 40.82], [6.02, 4.45, 39.41], [0.92, 2.24, 39.2], [0.92, 5.99, 37.8], [6.02, 2.88, 37.2], [6.01, 6.37, 34.05], [0.9, 3.34, 33.48], [0.91, 5.75, 32.05], [6.01, 7.96, 31.86], [6.01, 4.19, 30.45], [0.91, 7.35, 29.85]], "largest_force_eV_per_A": 0.066}, "notes_on_the_results": {"warnings": ["Alone, the slab of Y₂Ge₂O₇ has states deep in its gap, as a face that isn't fully reconstructed does. Its bare levels, the dipole and the work may therefore be far from a real surface's, and so may the line-up where the crystals hardly bond.", "WTe₂ has few states at its Fermi level, which its faces, strain or doping can therefore move, and it's calculated without spin–orbit coupling.", "Alone, the slab of Y₂Ge₂O₇ has rearranged, moving an atom of Y by 1.5 Å. Its bare levels are that slab's, and the work is measured against it."]}, "run_times": ["structure search with the learned potential PET-MAD and D3 (180 atoms): 442 s on 16 vCPUs (AMD EPYC).", "r²SCAN+rVV10 potentials and edges of a bulk crystal in our DFT code (44 atoms): 14 s on 16 vCPUs (AMD EPYC).", "HSE06 band edges of a bulk crystal in our DFT code (44 atoms): 17 s on 60 vCPUs (AMD EPYC).", "r²SCAN+rVV10 relaxation of a slab in our DFT code, 3 runs (48 to 180 atoms): 53 to 1,668 s each on 16 vCPUs (Intel Xeon).", "r²SCAN+rVV10 single point of a slab in our DFT code, 2 runs (132 to 180 atoms): 213 to 532 s each on 60 vCPUs (Intel Xeon).", "r²SCAN+rVV10 single point of a slab in our DFT code (48 atoms): 313 s on 16 vCPUs (Intel Xeon)."]}